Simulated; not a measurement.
{"series": "Adsorption of O on rutile SnO₂(110)", "what_changes": "how the surface is ended", "about": "These values are gathered from the members' own records, and the series may have further members that aren't given here. A pair of members is compared in the methods that have both. The methods disagree on it if two put it in opposite orders, each by more than any stated margin, and it's otherwise too close to tell if one is within that margin. Signs are counted likewise. A percentage is null where the mean size is within the margin. Agreement between methods doesn't show that they're right.", "quantities": [{"quantity": "adsorption energy, in eV", "methods_and_checks": ["Plane-wave PAW DFT, with one adsorbate in a periodic slab's cell. A learned potential proposed the poses, r²SCAN+rVV10 relaxed the best, and the other functionals took its lowest structure, which they relaxed again on metals and left as it was elsewhere, so another form may be lower in them. Each value is for the lowest structure found in which the adsorbate stays whole, counted from the clean slab and the free adsorbate, and is negative for binding. A member that reacted in every start, or in effect in its lowest structure, is missing. Reactions weren't searched for and no barrier was calculated, so a member with no remark on a lower product may be only metastable too. Members can also differ in their cell, as each one's coverage shows, and unlike surfaces in their slab's thickness and in how fully they're ended."], "members": [{"member": "bare rutile SnO₂(110)", "note": "0.8 per nm²; O bonded to the surface's Sn at 2.10 Å; its class is unchecked against measurements", "r²SCAN+rVV10": -2.25, "rev-vdW-DF2": -2.6, "RPBE-D3": -2.22, "HSE06-D3": -2.0, "ωB97M-V": -2.12}, {"member": "fluorinated rutile SnO₂(110), with 4.7 terminal F and 4.7 bridging F per nm²", "note": "0.8 per nm²; O bonded to the surface's Sn at 1.97 Å, reaching below the outermost atoms; its class is unchecked against measurements", "r²SCAN+rVV10": -0.66, "rev-vdW-DF2": -0.88, "RPBE-D3": -0.35, "HSE06-D3": -0.46, "ωB97M-V": -0.55}, {"member": "hydroxylated rutile SnO₂(110), with 4.7 terminal OH and 4.7 bridging OH per nm²", "note": "0.8 per nm²; O bonded to the surface's Sn at 2.02 Å, with 1 Sn–O and 1 O–H bonds of the slab opened; the search also met a lower product of a reaction, at -1.92 eV in r²SCAN+rVV10; its class is unchecked against measurements", "r²SCAN+rVV10": -1.41, "rev-vdW-DF2": -1.74, "RPBE-D3": -1.32, "HSE06-D3": -1.24, "ωB97M-V": -1.27}], "agreement": {"margin": 0.05, "all methods": {"on_each_member's_sign": {"agree": 3, "disagree": 0}, "on_each_pair's_order": {"agree": 3, "disagree": 0}}, "rev-vdW-DF2 against r²SCAN+rVV10": {"on_each_member's_sign": {"agree": 3, "disagree": 0}, "on_each_pair's_order": {"agree": 3, "disagree": 0}, "mean_difference": -0.3, "mean_absolute_difference_as_percent_of_the_mean_size": 20.8, "mean_absolute_difference_in_changes_between_members_as_percent_of_their_mean_size": 8.2}, "RPBE-D3 against r²SCAN+rVV10": {"on_each_member's_sign": {"agree": 3, "disagree": 0}, "on_each_pair's_order": {"agree": 3, "disagree": 0}, "mean_difference": 0.143, "mean_absolute_difference_as_percent_of_the_mean_size": 10.0, "mean_absolute_difference_in_changes_between_members_as_percent_of_their_mean_size": 17.6}, "HSE06-D3 against r²SCAN+rVV10": {"on_each_member's_sign": {"agree": 3, "disagree": 0}, "on_each_pair's_order": {"agree": 3, "disagree": 0}, "mean_difference": 0.207, "mean_absolute_difference_as_percent_of_the_mean_size": 14.4, "mean_absolute_difference_in_changes_between_members_as_percent_of_their_mean_size": 5.0}, "ωB97M-V against r²SCAN+rVV10": {"on_each_member's_sign": {"agree": 3, "disagree": 0}, "on_each_pair's_order": {"agree": 3, "disagree": 0}, "mean_difference": 0.127, "mean_absolute_difference_as_percent_of_the_mean_size": 8.8, "mean_absolute_difference_in_changes_between_members_as_percent_of_their_mean_size": 1.9}}}]}